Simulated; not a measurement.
{"material": "R-3m Ba₃P₂O₈(0001) on P6₃/mmc MoSe₂(0001)", "family": "junctions of semiconductors and insulators", "design": {"substrate": "MoSe2", "film": "Ba3P2O8", "fit": 1}, "method": "One abrupt interface between two stoichiometric slabs in vacuum, at 0 K, with the film strained to the substrate. Indices are on the axes of each space group's standard setting. Each crystal was relaxed beforehand in r²SCAN+rVV10 in VASP. The learned potential PET-MAD ranked its faces and endings, and with D3 chose the arrangement, and but for magnetic metals and some other magnets set the film's thinning and inner displacements and each slab's far face, which DFT holds as they are. r²SCAN+rVV10 in our DFT code (PAW, 480 eV, dipole correction) relaxed up to 6 Å on each side of the interface, and the same atoms of each slab alone, for up to three pairs of endings. The values are those of the pair with the highest work of separation less the cost of its two cuts, which is the potential's less what the bare slabs gain in DFT. Band edges are those of the unstrained bulk crystals in HSE06, plus any spin–orbit shift from r²SCAN in VASP, lined up by the atoms' potentials in each slab's middle, and followed to the interface along any field there.", "check_against_measurements": {"summary": "The valence offsets were compared with published measurements on 103 pairs, whatever face was measured, and the conduction offsets on 40, many of them derived from measured gaps. They were 0.91 and 0.93 eV off (root mean square). Half of the valence offsets were within 0.38 eV, but 19 missed by over 1 eV, and the worst by 3.9 eV. Sorted afterwards, those with a face that is said to be made neutral by a partly filled plane, or with a warning of a field, did no better than predicting no change, and those with a gap of over 6 eV were about 1.2 eV off. The work and the dipole are unchecked. About a fifth of the library was added after this comparison: most of its magnets, ordered alloys and semimetals, every crystal of over 24 atoms, and those with Pr, Nd or a noble gas.", "properties": {"valence offset": {"bar": "missed, with a mean error in a change of 0.92 eV, against a bar of 0.35 and 1.76 for predicting no change", "least_change_taken_as_resolved": "0.95 eV"}, "conduction offset": {"bar": "missed, with a mean error in a change of 0.70 eV, against a bar of 0.35 and 1.42 for predicting no change", "least_change_taken_as_resolved": "0.95 eV"}}}, "known_limit": "Our DFT code often warns that a k-mesh, which is shifted off Γ, lacks the crystal's symmetry. For 107 bulk crystals with that warning, the HSE06 gaps were within 0.1 eV of VASP's. Its effect on the slabs is untested.", "warnings": ["Nothing tests how far the two crystals would react in time, or whether this interface could be grown. Other faces, endings or oxygen contents can give very different values."], "substrate": {"formula": "MoSe2", "space_group": "P6_3/mmc", "lattice_lengths_A": [3.31, 3.31, 13.126], "face": "(0001)", "cells_in_the_ending": 1, "outer_planes_before_relaxing": "Se, Mo at 1.7 Å", "on_the_relaxed_bare_face": "each element's outermost atom lies at a depth of 0.0 Å for Se and 1.7 Å for Mo", "hse06_gap_eV": 1.4, "r2scan_rvv10_gap_without_spin_orbit_coupling_eV": 1.0, "spin_orbit_coupling_included": true, "bare_ionisation_energy_eV": 5.4, "bare_electron_affinity_eV": 4.0}, "film": {"formula": "Ba3P2O8", "space_group": "R-3m", "lattice_lengths_A": [5.575, 5.575, 20.902], "face": "(0001)", "cells_in_the_ending": 1, "outer_planes_before_relaxing": "Ba, O₃ at 0.5 Å, P at 1.1 Å, BaO₂ at 2.6 Å", "on_the_relaxed_bare_face": "each element's outermost atom lies at a depth of 0.0 Å for Ba, 0.4 Å for O and 0.9 Å for P", "note": "The lattice lengths are the unstrained crystal's, and the bare levels the strained film's.", "hse06_gap_eV": 7.06, "r2scan_rvv10_gap_without_spin_orbit_coupling_eV": 5.98, "spin_orbit_coupling_included": true, "bare_ionisation_energy_eV": 5.43, "bare_electron_affinity_eV": -1.63}, "fit": "1 cell of Ba₃P₂O₈(0001) on 3 of MoSe₂(0001), with [1-210] along [1-100], in 28.5 Å² and 75 atoms; the film is strained by +2.8% and +2.8% in the plane and −1.6% along its normal", "values": {"valence_offset_eV": -0.5, "conduction_offset_eV": 5.15, "work_of_separation_J_per_m2": 0.32, "shortest_distance_across_A": 3.6, "interface_dipole_eV": -0.47, "alignment": "straddling (type I), with the lower conduction edge in MoSe₂ and the higher valence edge in MoSe₂"}, "standard_errors": {}, "definitions": {"valence_offset_eV": "The film's valence edge less the substrate's.", "conduction_offset_eV": "The film's conduction edge less the substrate's.", "work_of_separation_J_per_m2": "The energy to part the interface into two relaxed slabs, with the film still strained.", "shortest_distance_across_A": "The shortest distance between an atom of the substrate and one of the film.", "interface_dipole_eV": "How far joining raises the film's levels against the substrate's, from where a common vacuum level puts them."}, "search": ["the learned potential PET-MAD, with D3's dispersion, relaxed 32 placings, and has a work of separation of 0.38 J/m² for this one", "MoSe₂ ends, before relaxing and in one cell of its face, in Se, Mo at 1.7 Å", "Ba₃P₂O₈ ends, before relaxing and in one cell of its face, in Ba, O₃ at 0.5 Å, P at 1.1 Å, BaO₂ at 2.6 Å"], "other_endings": [], "bonding": "shortest distance across 3.60 Å (O–Se, the film's atom first); contacts within 1.17 times their covalent radii and 0.7 Å of both atoms' shortest: Ba–Se 10.5 per nm² at 3.63–3.64 Å", "structure": {"cell_A": [[0.0, 5.733, 0.0], [-4.965, -2.867, 0.0], [0.0, 0.0, 60.48]], "symbols": "Se Mo Se Se Mo Se Se Mo Se Se Mo Se Se Mo Se Se Mo Se Se Mo Se Se Mo Se Se Mo Se Se Mo Se Se Mo Se Se Mo Se Ba O O O P O Ba O P O O O Ba Ba O O O P O Ba O P O O O Ba Ba O O O P O Ba O P O O O Ba", "substrate_atoms": 36, "positions_from_the_learned_potential_A": [[-1.65, 0.96, 7.87], [-3.31, 1.91, 9.52], [-1.65, 0.95, 11.17], [-3.31, 1.91, 14.45], [-1.66, 0.96, 16.11], [-3.31, 1.91, 17.77], [-1.66, 0.96, 21.02], [-3.31, 1.91, 22.68], [-1.66, 0.96, 24.34], [-3.31, 1.91, 27.6], [-1.65, 0.95, 29.26], [-3.31, 1.9, 30.9], [-3.31, 3.82, 7.87], [-4.96, -0.96, 9.52], [-3.31, 3.82, 11.17], [0.0, 1.91, 14.45], [-3.31, -1.91, 16.11], [0.0, 1.91, 17.77], [-3.31, -1.91, 21.02], [0.0, 1.91, 22.68], [-3.31, -1.91, 24.34], [-0.0, 1.91, 27.6], [-3.31, 3.82, 29.25], [-0.0, 1.91, 30.9], [-4.96, 0.96, 7.87], [-1.65, 4.78, 9.52], [-4.96, 0.95, 11.17], [-1.66, 4.78, 14.45], [0.0, 3.82, 16.11], [-1.66, 4.78, 17.77], [0.0, 3.82, 21.02], [-1.66, 4.78, 22.68], [0.0, 3.82, 24.34], [-1.65, 4.78, 27.6], [-4.96, 0.95, 29.26], [-1.65, 4.78, 30.9], [-4.95, 0.94, 52.61], [-2.36, -0.33, 52.19], [-2.38, 2.19, 52.2], [-0.18, 0.95, 52.2], [-1.64, 0.94, 51.67], [-1.63, 0.94, 50.13], [-3.3, 3.81, 50.21], [-4.95, 0.94, 50.16], [-4.95, 0.94, 48.62], [-4.23, 2.22, 48.11], [-4.2, -0.32, 48.11], [-1.45, 3.79, 48.11], [-1.64, 0.94, 47.57], [-3.3, 3.81, 45.88], [-0.7, 2.53, 45.34], [-0.73, 5.07, 45.34], [-3.49, 0.95, 45.34], [-4.95, 0.94, 44.83], [-4.95, 0.94, 43.29], [-1.64, 0.94, 43.3], [-3.29, 3.8, 43.3], [-3.3, 3.8, 41.77], [-2.58, -0.65, 41.25], [-2.55, 2.54, 41.25], [-4.76, -1.94, 41.25], [-4.95, 0.94, 40.71], [-1.64, 0.94, 39.02], [-4.03, 2.53, 38.52], [-4.03, -0.66, 38.52], [-1.83, 3.81, 38.52], [-3.29, 3.81, 38.01], [-3.3, 3.8, 36.48], [-4.95, 0.94, 36.39], [-1.65, 0.93, 36.49], [-1.64, 0.94, 34.94], [-0.94, 2.22, 34.42], [-0.88, -0.3, 34.42], [-3.1, 0.9, 34.42], [-3.3, 3.81, 33.99]], "relaxed_positions_A": [[-1.65, 0.96, 7.87], [-3.31, 1.91, 9.52], [-1.65, 0.95, 11.17], [-3.31, 1.91, 14.45], [-1.66, 0.96, 16.11], [-3.31, 1.91, 17.77], [-1.66, 0.96, 21.02], [-3.31, 1.91, 22.68], [-1.66, 0.96, 24.34], [-3.31, 1.91, 27.6], [-1.65, 0.95, 29.25], [-3.31, 1.9, 30.91], [-3.31, 3.82, 7.87], [-4.96, -0.96, 9.52], [-3.31, 3.82, 11.17], [0.0, 1.91, 14.45], [-3.31, -1.91, 16.11], [0.0, 1.91, 17.77], [-3.31, -1.91, 21.02], [0.0, 1.91, 22.68], [-3.31, -1.91, 24.34], [0.0, 1.91, 27.6], [-3.31, 3.82, 29.25], [-0.0, 1.91, 30.91], [-4.96, 0.96, 7.87], [-1.65, 4.78, 9.52], [-4.96, 0.95, 11.17], [-1.66, 4.78, 14.45], [0.0, 3.82, 16.11], [-1.66, 4.78, 17.77], [0.0, 3.82, 21.02], [-1.66, 4.78, 22.68], [0.0, 3.82, 24.34], [-1.65, 4.77, 27.6], [-4.96, 0.95, 29.25], [-1.65, 4.78, 30.91], [-4.95, 0.94, 52.62], [-2.36, -0.33, 52.2], [-2.38, 2.19, 52.2], [-0.18, 0.95, 52.21], [-1.64, 0.94, 51.68], [-1.64, 0.94, 50.13], [-3.3, 3.81, 50.21], [-4.95, 0.94, 50.16], [-4.95, 0.94, 48.62], [-4.23, 2.22, 48.11], [-4.21, -0.32, 48.12], [-1.45, 3.79, 48.12], [-1.64, 0.94, 47.58], [-3.3, 3.81, 45.89], [-0.71, 2.53, 45.35], [-0.73, 5.07, 45.35], [-3.49, 0.95, 45.35], [-4.95, 0.94, 44.83], [-4.95, 0.94, 43.3], [-1.64, 0.94, 43.3], [-3.3, 3.8, 43.31], [-3.3, 3.8, 41.77], [-2.58, -0.65, 41.26], [-2.55, 2.54, 41.26], [-4.76, -1.94, 41.26], [-4.95, 0.94, 40.72], [-1.64, 0.94, 39.03], [-4.03, 2.53, 38.5], [-4.03, -0.65, 38.5], [-1.83, 3.81, 38.49], [-3.3, 3.81, 38.0], [-3.3, 3.81, 36.45], [-4.95, 0.94, 36.39], [-1.64, 0.94, 36.44], [-1.64, 0.94, 34.9], [-0.95, 2.22, 34.38], [-0.88, -0.3, 34.37], [-3.1, 0.9, 34.37], [-3.3, 3.81, 34.0]], "largest_force_eV_per_A": 0.049}, "run_times": ["structure search with the learned potential PET-MAD and D3 (75 atoms): 160 s on 16 vCPUs (AMD EPYC).", "r²SCAN+rVV10 potentials and edges of a bulk crystal in our DFT code, 2 runs (6 to 13 atoms): 5 s each on 16 vCPUs (AMD EPYC).", "HSE06 band edges of a bulk crystal in our DFT code, 2 runs (6 to 13 atoms): 9 to 21 s each on 16 vCPUs (AMD EPYC, Intel Xeon).", "r²SCAN+rVV10 relaxation of a slab in our DFT code, 3 runs (36 to 75 atoms): 63 to 389 s each on 16 vCPUs (AMD EPYC).", "r²SCAN+rVV10 single point of a slab in our DFT code, 3 runs (36 to 75 atoms): 18 to 95 s each on 16 vCPUs (AMD EPYC)."]}